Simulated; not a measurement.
{"material": "P-3m1 SrMg₂Bi₂(0001) on Pnma SrHfO₃(010)", "family": "junctions of semiconductors and insulators", "design": {"substrate": "SrHfO3", "film": "SrMg2Bi2", "fit": 1}, "method": "One abrupt interface between two stoichiometric slabs in vacuum, at 0 K, with the film strained to the substrate. Indices are on the axes of each space group's standard setting. Each crystal was relaxed beforehand in r²SCAN+rVV10 in VASP. The learned potential PET-MAD ranked its faces and endings, and with D3 chose the arrangement, and but for magnetic metals and some other magnets set the film's thinning and inner displacements and each slab's far face, which DFT holds as they are. r²SCAN+rVV10 in our DFT code (PAW, 480 eV, dipole correction) relaxed up to 6 Å on each side of the interface, and the same atoms of each slab alone, for up to three pairs of endings. The values are those of the pair with the highest work of separation less the cost of its two cuts, which is the potential's less what the bare slabs gain in DFT. Band edges are those of the unstrained bulk crystals in HSE06, plus any spin–orbit shift, lined up by the atoms' potentials in each slab's middle, and followed to the interface along any field there. The spin–orbit shifts of SrMg₂Bi₂ are HSE06's own, on that build. They're how far the whole zone's edges move, against the mean potential, when the coupling is turned on. The spin–orbit shifts of SrHfO₃ are from r²SCAN in VASP.", "check_against_measurements": {"summary": "The valence offsets were compared with published measurements on 103 pairs, whatever face was measured, and the conduction offsets on 40, many of them derived from measured gaps. They were 0.91 and 0.93 eV off (root mean square). Half of the valence offsets were within 0.38 eV, but 19 missed by over 1 eV, and the worst by 3.9 eV. Sorted afterwards, those with a face that is said to be made neutral by a partly filled plane, or with a warning of a field, did no better than predicting no change, and those with a gap of over 6 eV were about 1.2 eV off. The work and the dipole are unchecked. About a fifth of the library was added after this comparison: most of its magnets, ordered alloys and semimetals, every crystal of over 24 atoms, and those with Pr, Nd or a noble gas.", "properties": {"valence offset": {"bar": "missed, with a mean error in a change of 0.92 eV, against a bar of 0.35 and 1.76 for predicting no change", "least_change_taken_as_resolved": "0.95 eV"}, "conduction offset": {"bar": "missed, with a mean error in a change of 0.70 eV, against a bar of 0.35 and 1.42 for predicting no change", "least_change_taken_as_resolved": "0.95 eV"}}}, "warnings": ["Nothing tests how far the two crystals would react in time, or whether this interface could be grown. Other faces, endings or oxygen contents can give very different values."], "caution": "Some of these results are doubtful; see the notes after them.", "substrate": {"formula": "SrHfO3", "space_group": "Pnma", "lattice_lengths_A": [5.779, 8.146, 5.761], "face": "(010)", "cells_in_the_ending": 1, "outer_planes_before_relaxing": "Hf₂O₂, O₂ at 0.6 Å, Sr₂O₂ at 2.3 Å", "on_the_relaxed_bare_face": "each element's outermost atom lies at a depth of 0.0 Å for O, 0.3 Å for Hf and 2.1 Å for Sr", "hse06_gap_eV": 5.74, "r2scan_rvv10_gap_without_spin_orbit_coupling_eV": 4.77, "spin_orbit_coupling_included": true, "bare_ionisation_energy_eV": 6.79, "bare_electron_affinity_eV": 1.05}, "film": {"formula": "SrMg2Bi2", "space_group": "P-3m1", "lattice_lengths_A": [4.796, 4.796, 7.939], "face": "(0001)", "cells_in_the_ending": 1, "outer_planes_before_relaxing": "Mg, Bi at 1.0 Å, Sr at 3.0 Å", "on_the_relaxed_bare_face": "each element's outermost atom lies at a depth of 0.0 Å for Mg, 0.6 Å for Bi and 2.7 Å for Sr", "note": "The lattice lengths are the unstrained crystal's, and the bare levels the strained film's.", "hse06_gap_eV": 0.48, "r2scan_rvv10_gap_without_spin_orbit_coupling_eV": 1.14, "spin_orbit_coupling_included": true, "bare_ionisation_energy_eV": 3.4, "bare_electron_affinity_eV": 2.92}, "fit": "5 cells of SrMg₂Bi₂(0001) on 3 of SrHfO₃(010), with [1-100] along [101], in 99.9 Å² and 225 atoms; the film is strained by +2.1% and −1.8% in the plane and +0.0% along its normal", "values": {"valence_offset_eV": 4.65, "conduction_offset_eV": -0.61, "work_of_separation_J_per_m2": 1.26, "shortest_distance_across_A": 2.04, "interface_dipole_eV": 1.26, "alignment": "straddling (type I), with the lower conduction edge in SrMg₂Bi₂ and the higher valence edge in SrMg₂Bi₂"}, "standard_errors": {"work_of_separation_J_per_m2": 0.01, "valence_offset_eV": 0.03, "conduction_offset_eV": 0.03, "interface_dipole_eV": 0.74, "shortest_distance_across_A": 0.05}, "definitions": {"valence_offset_eV": "The film's valence edge less the substrate's.", "conduction_offset_eV": "The film's conduction edge less the substrate's.", "work_of_separation_J_per_m2": "The energy to part the interface into two relaxed slabs, with the film still strained.", "shortest_distance_across_A": "The shortest distance between an atom of the substrate and one of the film.", "interface_dipole_eV": "How far joining raises the film's levels against the substrate's, from where a common vacuum level puts them.", "standard_errors": "Rough allowances for tied endings, a field in a slab, charge in r²SCAN's bands or a semimetal's gap on the k-mesh. They aren't statistical, and leave out the method's own error."}, "search": ["the learned potential PET-MAD, with D3's dispersion, relaxed 32 placings of 2 pairs of endings, and has a work of separation of 1.20 J/m² for this one", "SrHfO₃ ends, before relaxing and in one cell of its face, in Hf₂O₂, O₂ at 0.6 Å, Sr₂O₂ at 2.3 Å", "SrMg₂Bi₂ ends, before relaxing and in one cell of its face, in Mg, Bi at 1.0 Å, Sr at 3.0 Å"], "other_endings": ["in the same DFT with SrHfO₃ ending in Sr₂O₂, Hf₂O₂ at 1.9 Å, O₂ at 2.3 Å, which ranks 0.02 J/m² behind: valence offset +4.60 eV, conduction offset −0.66 eV, dipole +2.73 eV and work of separation 1.23 J/m², with a bare ionisation energy of 5.27 eV for SrHfO₃ and Mg–O nearest across (its joined cell's furthest atom, of Mg, moved 1.65 Å; less sure, for a rearranged joined cell)", "another pair of endings ties with the first, in this ranking or in the potential's alone, so its values could have come first"], "bonding": "shortest distance across 2.04 Å (Mg–O, the film's atom first); contacts within 1.17 times their covalent radii and 0.7 Å of both atoms' shortest: Mg–O 8.0 per nm² at 2.04–2.33 Å, Bi–Hf 6.0 per nm² at 3.07–3.73 Å", "structure": {"cell_A": [[5.761, 5.779, 0.0], [-11.523, 5.779, 0.0], [0.0, 0.0, 56.0]], "symbols": "Sr Sr O O O O Hf Hf O O Sr Sr O O O O Hf Hf O O Sr Sr O O O O Hf Hf O O Sr Sr O O O O Hf Hf O O Sr Sr O O O O Hf Hf O O Sr Sr O O O O Hf Hf O O Sr Sr O O O O Hf Hf O O Sr Sr O O O O Hf Hf O O Sr Sr O O O O Hf Hf O O Sr Sr O O O O Hf Hf O O Sr Sr O O O O Hf Hf O O Sr Sr O O O O Hf Hf O O Sr Sr O O O O Hf Hf O O Sr Sr O O O O Hf Hf O O Sr Sr O O O O Hf Hf O O Mg Bi Sr Bi Mg Mg Bi Sr Bi Mg Mg Bi Sr Bi Mg Mg Bi Sr Bi Mg Mg Bi Sr Bi Mg Mg Bi Sr Bi Mg Mg Bi Sr Bi Mg Mg Bi Sr Bi Mg Mg Bi Sr Bi Mg Mg Bi Sr Bi Mg Mg Bi Sr Bi Mg Mg Bi Sr Bi Mg Mg Bi Sr Bi Mg Mg Bi Sr Bi Mg Mg Bi Sr Bi Mg", "substrate_atoms": 150, "positions_from_the_learned_potential_A": [[-2.76, 6.0, 7.16], [-5.87, 8.89, 7.16], [-2.52, 8.51, 7.02], [-6.12, 5.62, 7.02], [-4.58, 7.49, 8.78], [-4.06, 10.38, 8.78], [-5.75, 5.8, 9.01], [-2.9, 8.69, 9.01], [-6.95, 4.08, 9.3], [-1.69, 6.97, 9.3], [-8.62, 5.63, 11.11], [-0.02, 8.52, 11.11], [-3.26, 8.77, 11.09], [-5.38, 5.88, 11.09], [-1.62, 7.04, 12.83], [-7.02, 4.15, 12.83], [-2.88, 8.67, 13.13], [-5.76, 5.78, 13.13], [-4.14, 10.3, 13.42], [-4.5, 7.41, 13.42], [-2.91, 5.92, 15.16], [-5.73, 8.81, 15.16], [-2.49, 8.59, 15.16], [-6.15, 5.7, 15.16], [-4.5, 7.41, 16.91], [-4.14, 10.3, 16.91], [-5.76, 5.78, 17.2], [-2.88, 8.67, 17.2], [-7.02, 4.15, 17.49], [-1.62, 7.04, 17.49], [-8.61, 5.64, 19.23], [-0.03, 8.53, 19.23], [-3.27, 8.75, 19.23], [-5.37, 5.86, 19.23], [-1.61, 7.04, 21.07], [-7.01, 4.16, 20.97], [-2.9, 8.68, 21.25], [-5.73, 5.74, 21.26], [-4.13, 10.33, 21.49], [-4.49, 7.39, 21.57], [-2.86, 5.86, 23.32], [-5.84, 8.66, 23.31], [-2.55, 8.78, 23.27], [-6.1, 5.71, 23.33], [-4.55, 7.47, 25.19], [-4.24, 10.27, 24.68], [-5.72, 5.69, 25.35], [-2.95, 8.76, 25.24], [-6.98, 4.09, 25.63], [-1.66, 7.15, 25.14], [-8.52, 6.0, 7.16], [-0.11, 3.11, 7.16], [-8.28, 8.51, 7.02], [5.4, 5.62, 7.02], [1.18, 1.71, 8.78], [1.71, 4.6, 8.78], [0.01, 0.02, 9.01], [2.87, 2.91, 9.01], [-6.95, 9.86, 9.3], [-7.45, 6.97, 9.3], [2.9, 5.63, 11.11], [-5.78, 8.52, 11.11], [2.5, 2.99, 11.09], [-11.14, 5.88, 11.09], [-7.38, 7.04, 12.83], [-7.02, 9.93, 12.83], [2.88, 2.89, 13.13], [0.0, 0.0, 13.13], [1.62, 4.52, 13.42], [1.26, 1.63, 13.42], [-8.67, 5.92, 15.16], [0.03, 3.03, 15.16], [-8.25, 8.59, 15.16], [5.37, 5.7, 15.16], [1.26, 1.63, 16.91], [1.62, 4.52, 16.91], [0.0, 0.0, 17.2], [2.88, 2.89, 17.2], [-7.02, 9.93, 17.49], [-7.38, 7.04, 17.49], [2.91, 5.64, 19.23], [-5.79, 8.53, 19.23], [2.49, 2.97, 19.23], [-11.13, 5.86, 19.23], [-7.38, 7.04, 21.07], [-7.0, 9.9, 21.12], [2.85, 2.88, 21.25], [-11.51, 5.78, 21.24], [1.64, 4.52, 21.51], [1.23, 1.65, 21.51], [-8.6, 5.87, 23.25], [0.13, 2.99, 23.35], [-8.53, 8.58, 23.39], [5.42, 5.95, 23.3], [1.24, 1.58, 25.55], [1.7, 4.61, 25.36], [-5.79, 11.49, 25.23], [-8.63, 8.65, 25.44], [-6.85, 9.77, 25.46], [-7.22, 7.11, 25.52], [3.0, 6.0, 7.16], [-5.87, 3.11, 7.16], [-2.52, 2.73, 7.02], [-0.36, 5.62, 7.02], [1.18, 7.49, 8.78], [-4.06, 4.6, 8.78], [0.01, 5.8, 9.01], [-2.9, 2.91, 9.01], [-1.18, 4.08, 9.3], [-1.69, 1.19, 9.3], [-2.86, 5.63, 11.11], [-0.02, 2.74, 11.11], [-3.26, 2.99, 11.09], [0.39, 5.88, 11.09], [-1.62, 1.26, 12.83], [-1.26, 4.15, 12.83], [-2.88, 2.89, 13.13], [-0.0, 5.78, 13.13], [-4.14, 4.52, 13.42], [1.26, 7.41, 13.42], [2.85, 5.92, 15.16], [-5.73, 3.03, 15.16], [-2.49, 2.81, 15.16], [-0.39, 5.7, 15.16], [1.26, 7.41, 16.91], [-4.14, 4.52, 16.91], [-0.0, 5.78, 17.2], [-2.88, 2.89, 17.2], [-1.26, 4.15, 17.49], [-1.62, 1.26, 17.49], [-2.85, 5.64, 19.23], [-0.03, 2.75, 19.23], [-3.27, 2.97, 19.23], [0.39, 5.86, 19.23], [-1.64, 1.24, 20.94], [-1.26, 4.14, 20.98], [-2.88, 2.86, 21.25], [0.01, 5.76, 21.26], [-4.12, 4.5, 21.55], [1.27, 7.39, 21.61], [2.8, 5.87, 23.31], [-5.79, 2.98, 23.35], [-2.36, 2.79, 23.32], [-0.27, 5.51, 23.33], [1.3, 7.35, 24.93], [-4.19, 4.37, 24.85], [-0.11, 5.9, 25.35], [-2.86, 2.84, 25.23], [-1.45, 4.3, 25.67], [-1.85, 0.96, 25.45], [-1.37, 2.12, 48.98], [1.3, 1.32, 48.42], [5.15, 5.18, 46.3], [-1.39, 2.09, 44.26], [1.28, 1.3, 43.3], [-1.38, 2.11, 41.31], [1.29, 1.32, 40.35], [5.14, 5.17, 38.34], [-1.39, 2.09, 36.32], [1.28, 1.3, 35.36], [-1.38, 2.11, 33.37], [1.29, 1.32, 32.41], [-6.38, 10.91, 30.38], [-1.53, 2.01, 28.56], [1.18, 1.44, 27.68], [-4.82, 5.59, 48.98], [-2.15, 4.79, 48.42], [-4.07, 2.87, 46.3], [-4.85, 5.55, 44.26], [-2.18, 4.76, 43.3], [-4.84, 5.57, 41.31], [-2.16, 4.78, 40.35], [-4.08, 2.86, 38.34], [-4.85, 5.55, 36.32], [-2.18, 4.76, 35.36], [-4.84, 5.57, 33.37], [-2.16, 4.78, 32.41], [-4.1, 2.88, 30.39], [-4.84, 5.64, 28.3], [-2.02, 4.73, 27.63], [-0.21, 6.74, 48.98], [2.46, 5.94, 48.42], [0.54, 4.02, 46.3], [-0.24, 6.71, 44.26], [2.43, 5.92, 43.3], [-0.23, 6.73, 41.31], [2.44, 5.94, 40.35], [0.53, 4.01, 38.34], [-0.24, 6.71, 36.32], [2.43, 5.92, 35.36], [-0.23, 6.73, 33.37], [2.44, 5.94, 32.41], [0.52, 4.01, 30.41], [-0.02, 6.65, 28.34], [2.72, 5.76, 26.87], [3.24, 3.28, 48.98], [-5.61, 8.26, 48.42], [-7.52, 6.33, 46.3], [3.22, 3.24, 44.26], [-5.63, 8.23, 43.3], [3.23, 3.26, 41.31], [-5.62, 8.25, 40.35], [-7.54, 6.32, 38.34], [3.22, 3.24, 36.32], [-5.63, 8.23, 35.36], [3.23, 3.26, 33.37], [-5.62, 8.25, 32.41], [-7.55, 6.29, 30.3], [3.2, 3.26, 28.48], [-5.92, 8.35, 26.79], [-3.67, 10.21, 48.98], [-6.76, 3.63, 48.42], [-2.92, 7.49, 46.3], [-3.7, 10.18, 44.26], [-6.78, 3.61, 43.3], [-3.68, 10.2, 41.31], [-6.77, 3.63, 40.35], [-2.93, 7.48, 38.34], [-3.7, 10.18, 36.32], [-6.78, 3.61, 35.36], [-3.68, 10.2, 33.37], [-6.77, 3.63, 32.41], [-2.95, 7.5, 30.31], [-3.85, 10.07, 28.15], [-6.68, 3.59, 27.59]], "relaxed_positions_A": [[-2.76, 6.0, 7.16], [-5.87, 8.89, 7.16], [-2.52, 8.51, 7.02], [-6.12, 5.62, 7.02], [-4.58, 7.49, 8.78], [-4.06, 10.38, 8.78], [-5.75, 5.8, 9.01], [-2.9, 8.69, 9.01], [-6.95, 4.08, 9.3], [-1.69, 6.97, 9.3], [-8.62, 5.63, 11.11], [-0.02, 8.52, 11.11], [-3.26, 8.77, 11.09], [-5.38, 5.88, 11.09], [-1.62, 7.04, 12.83], [-7.02, 4.15, 12.83], [-2.88, 8.67, 13.13], [-5.76, 5.78, 13.13], [-4.14, 10.3, 13.42], [-4.5, 7.41, 13.42], [-2.91, 5.92, 15.16], [-5.73, 8.81, 15.16], [-2.49, 8.59, 15.16], [-6.15, 5.7, 15.16], [-4.5, 7.41, 16.91], [-4.14, 10.3, 16.91], [-5.76, 5.78, 17.2], [-2.88, 8.67, 17.2], [-7.02, 4.15, 17.49], [-1.62, 7.04, 17.49], [-8.61, 5.64, 19.23], [-0.03, 8.53, 19.23], [-3.27, 8.75, 19.23], [-5.37, 5.86, 19.23], [-1.61, 7.04, 21.05], [-7.01, 4.16, 20.95], [-2.9, 8.68, 21.27], [-5.73, 5.75, 21.27], [-4.12, 10.35, 21.47], [-4.5, 7.41, 21.56], [-2.85, 5.86, 23.34], [-5.82, 8.68, 23.31], [-2.55, 8.8, 23.27], [-6.11, 5.7, 23.32], [-4.54, 7.45, 25.17], [-4.24, 10.26, 24.67], [-5.71, 5.69, 25.34], [-2.96, 8.77, 25.26], [-6.99, 4.1, 25.63], [-1.64, 7.17, 25.11], [-8.52, 6.0, 7.16], [-0.11, 3.11, 7.16], [-8.28, 8.51, 7.02], [5.4, 5.62, 7.02], [1.18, 1.71, 8.78], [1.71, 4.6, 8.78], [0.01, 0.02, 9.01], [2.87, 2.91, 9.01], [-6.95, 9.86, 9.3], [-7.45, 6.97, 9.3], [2.9, 5.63, 11.11], [-5.78, 8.52, 11.11], [2.5, 2.99, 11.09], [-11.14, 5.88, 11.09], [-7.38, 7.04, 12.83], [-7.02, 9.93, 12.83], [2.88, 2.89, 13.13], [0.0, 0.0, 13.13], [1.62, 4.52, 13.42], [1.26, 1.63, 13.42], [-8.67, 5.92, 15.16], [0.03, 3.03, 15.16], [-8.25, 8.59, 15.16], [5.37, 5.7, 15.16], [1.26, 1.63, 16.91], [1.62, 4.52, 16.91], [0.0, 0.0, 17.2], [2.88, 2.89, 17.2], [-7.02, 9.93, 17.49], [-7.38, 7.04, 17.49], [2.91, 5.64, 19.23], [-5.79, 8.53, 19.23], [2.49, 2.97, 19.23], [-11.13, 5.86, 19.23], [-7.38, 7.04, 21.04], [-7.0, 9.91, 21.08], [2.86, 2.88, 21.26], [-11.52, 5.79, 21.26], [1.65, 4.53, 21.48], [1.22, 1.67, 21.51], [-8.61, 5.88, 23.27], [0.14, 3.0, 23.39], [-8.5, 8.6, 23.38], [5.42, 5.91, 23.31], [1.25, 1.58, 25.51], [1.71, 4.61, 25.34], [-5.79, 11.48, 25.26], [-8.62, 8.65, 25.44], [-6.83, 9.76, 25.5], [-7.22, 7.11, 25.51], [3.0, 6.0, 7.16], [-5.87, 3.11, 7.16], [-2.52, 2.73, 7.02], [-0.36, 5.62, 7.02], [1.18, 7.49, 8.78], [-4.06, 4.6, 8.78], [0.01, 5.8, 9.01], [-2.9, 2.91, 9.01], [-1.18, 4.08, 9.3], [-1.69, 1.19, 9.3], [-2.86, 5.63, 11.11], [-0.02, 2.74, 11.11], [-3.26, 2.99, 11.09], [0.39, 5.88, 11.09], [-1.62, 1.26, 12.83], [-1.26, 4.15, 12.83], [-2.88, 2.89, 13.13], [0.0, 5.78, 13.13], [-4.14, 4.52, 13.42], [1.26, 7.41, 13.42], [2.85, 5.92, 15.16], [-5.73, 3.03, 15.16], [-2.49, 2.81, 15.16], [-0.39, 5.7, 15.16], [1.26, 7.41, 16.91], [-4.14, 4.52, 16.91], [0.0, 5.78, 17.2], [-2.88, 2.89, 17.2], [-1.26, 4.15, 17.49], [-1.62, 1.26, 17.49], [-2.85, 5.64, 19.23], [-0.03, 2.75, 19.23], [-3.27, 2.97, 19.23], [0.39, 5.86, 19.23], [-1.64, 1.25, 20.92], [-1.26, 4.15, 20.95], [-2.87, 2.87, 21.27], [0.01, 5.76, 21.27], [-4.11, 4.51, 21.54], [1.27, 7.4, 21.6], [2.8, 5.89, 23.31], [-5.8, 2.98, 23.37], [-2.35, 2.79, 23.32], [-0.27, 5.52, 23.32], [1.31, 7.35, 24.94], [-4.19, 4.37, 24.84], [-0.11, 5.91, 25.35], [-2.86, 2.84, 25.24], [-1.45, 4.32, 25.65], [-1.85, 0.95, 25.42], [-1.41, 2.13, 48.97], [1.26, 1.34, 48.41], [5.11, 5.19, 46.29], [-1.43, 2.1, 44.25], [1.24, 1.31, 43.29], [-1.42, 2.12, 41.3], [1.25, 1.33, 40.34], [5.1, 5.18, 38.33], [-1.43, 2.1, 36.31], [1.24, 1.31, 35.35], [-1.42, 2.12, 33.36], [1.25, 1.33, 32.4], [-6.44, 10.93, 30.4], [-1.58, 2.04, 28.48], [1.16, 1.46, 27.66], [-4.86, 5.6, 48.97], [-2.19, 4.8, 48.41], [-4.11, 2.88, 46.29], [-4.89, 5.57, 44.25], [-2.22, 4.78, 43.29], [-4.88, 5.59, 41.3], [-2.2, 4.8, 40.34], [-4.12, 2.87, 38.33], [-4.89, 5.57, 36.31], [-2.22, 4.78, 35.35], [-4.88, 5.59, 33.36], [-2.2, 4.8, 32.4], [-4.13, 2.87, 30.44], [-4.85, 5.64, 28.31], [-2.06, 4.77, 27.6], [-0.25, 6.76, 48.97], [2.42, 5.96, 48.41], [0.5, 4.04, 46.29], [-0.28, 6.72, 44.25], [2.39, 5.93, 43.29], [-0.27, 6.74, 41.3], [2.4, 5.95, 40.34], [0.49, 4.03, 38.33], [-0.28, 6.72, 36.31], [2.39, 5.93, 35.35], [-0.27, 6.74, 33.36], [2.4, 5.95, 32.4], [0.47, 4.02, 30.43], [-0.07, 6.66, 28.34], [2.71, 5.76, 26.86], [3.2, 3.29, 48.97], [-5.65, 8.27, 48.41], [-7.56, 6.35, 46.29], [3.18, 3.26, 44.25], [-5.67, 8.24, 43.29], [3.19, 3.28, 41.3], [-5.66, 8.26, 40.34], [-7.58, 6.34, 38.33], [3.18, 3.26, 36.31], [-5.67, 8.24, 35.35], [3.19, 3.28, 33.36], [-5.66, 8.26, 32.4], [-7.58, 6.31, 30.34], [3.15, 3.26, 28.48], [-5.94, 8.32, 26.81], [-3.71, 10.22, 48.97], [-6.8, 3.65, 48.41], [-2.96, 7.5, 46.29], [-3.74, 10.19, 44.25], [-6.82, 3.62, 43.29], [-3.72, 10.21, 41.3], [-6.81, 3.64, 40.34], [-2.97, 7.49, 38.33], [-3.74, 10.19, 36.31], [-6.82, 3.62, 35.35], [-3.72, 10.21, 33.36], [-6.81, 3.64, 32.4], [-2.98, 7.5, 30.36], [-3.88, 10.08, 28.14], [-6.7, 3.59, 27.59]], "largest_force_eV_per_A": 0.069}, "notes_on_the_results": {"warnings": ["The comparison with measurements had no search of the whole zone, and took every spin–orbit shift from r²SCAN, so it doesn't test how the edges of SrMg₂Bi₂ are found here."]}, "run_times": ["structure search with the learned potential PET-MAD and D3 (225 atoms): 463 s on 16 vCPUs (AMD EPYC).", "r²SCAN+rVV10 potentials and edges of a bulk crystal in our DFT code, 2 runs (5 to 20 atoms): 5 to 13 s each on 16 vCPUs (AMD EPYC).", "HSE06 band edges of a bulk crystal in our DFT code (20 atoms): 32 s on 60 vCPUs (AMD EPYC).", "HSE06 band edges of a bulk crystal in our DFT code (5 atoms): 10 s on 16 vCPUs (AMD EPYC).", "r²SCAN+rVV10 relaxation of a slab in our DFT code, 4 runs (75 to 225 atoms): 96 to 2,671 s each on 16 vCPUs (AMD EPYC).", "r²SCAN+rVV10 single point of a slab in our DFT code, 5 runs (75 to 225 atoms): 96 to 850 s each on 16 vCPUs (AMD EPYC, Intel Xeon).", "r²SCAN+rVV10 relaxation of a slab in our DFT code (225 atoms): 3,521 s on 16 vCPUs (AMD EPYC).", "HSE06 band edges of SrHfO₃, at listed points and over the zone, in our DFT code (20 atoms): 21 s on 16 vCPUs (AMD EPYC).", "HSE06 band edges of SrMg₂Bi₂, at listed points and over the zone, in our DFT code (5 atoms): 22 s on 16 vCPUs (Intel Xeon).", "HSE06 band edges of SrMg₂Bi₂ over the zone, without and with spin–orbit coupling, each started from r²SCAN, in our DFT code (5 atoms): 219 s on 16 vCPUs (Intel Xeon)."]}